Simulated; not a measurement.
{"reaction": "Al(CH3CH(CH3)O)(CH3)2 + SiF(OSiH3)3 → Al(CH3CH(CH3)O)(CH3)F + Si(CH3)(OSiH3)3", "site": "SiF(OSiH3)3 stands for a fluoride. The surface is silica.", "what": "Exchange. It breaks Al–C and Si–F, and makes Al–F and Si–C.", "abbreviations": {"CH3CH(CH3)O": "isopropoxide"}, "about": "In area-selective deposition, unwanted growth often starts at a few sites or flaws of the surface that should stay bare. This is one first reaction at such a site, of a precursor, a fragment of one, an inhibitor, a co-reactant or a by-product. The second reactant is a small molecule that stands for one site of a surface, and its other groups only cap the bonds that would go on into the solid. It's free in the gas, so it lacks the solid's stiffness, crowding and neighbouring sites, and a cap that bends round and binds can set a value or a trend. Each molecule is taken as a monomer, though some dimerise, as many of Al's do. The entropies and rates are those of two free molecules, so they don't give a chance of sticking to a surface. The reaction was listed by rule, so the same pair may react faster in another way, and its molecules may never have been made. A complex may be held by a cap, and needn't be the lowest. Formulas show which atoms were joined at the start, and no multiple bonds.", "method": {"program": "PySCF 2.15.1, in Gaussian basis sets with density fitting. Elements beyond Kr have scalar-relativistic core potentials, and lighter ones no relativity.", "search": "The learned potential OrbMol-v2 searched each molecule's shapes, conformers and spins. It sought the path from random guesses with the bonds half made, and by drawing the free molecules together, and followed each saddle down on both sides. Isomers of one complex are taken to interconvert freely.", "structures": "The lowest few forms of each molecule and the lowest path's saddles were relaxed in ωB97X-D3(BJ), in def2-TZVP with def2-SVP on C and H. So were that path's intermediates, and the reactants' complex and the deepest one where the potential binds them by over 34 kJ/mol, in one whole spin. That functional also gave the harmonic vibrations (by finite differences), the dipoles, the Mayer bond orders and the Hirshfeld charges, whose free atoms are spherical, spin-restricted Hartree–Fock ones.", "energies": "Single points on those structures in def2-TZVPD, with no counterpoise correction. ωB97M-V is the main method, and each molecule has the spin that is lowest in it. Open shells are unrestricted, and so is a singlet saddle, pair's complex or molecule with a partly filled d shell, where ωB97X-D3(BJ) finds that lower. Those states were tested for stability only in that functional, from which the others start. The d⁰ molecules of Cr, Ru and Os were tested too, unless a doubt says otherwise, but are taken as open shells only where all four functionals prefer that by 8 kJ/mol or more, since exact exchange favours it. Other singlet molecules are restricted and untested. r²SCAN has no exact exchange, and usually puts barriers too low. Spin–orbit coupling is left out, but for the levels of free O, OH and halogen atoms, which are from separate first-order PBE0 runs in our DFT code.", "CCSD(T)": "On restricted Hartree–Fock orbitals with a frozen core, in def2-TZVPP, plus MP2's change on going to def2-QZVPP. It isn't extrapolated to a complete basis. Transition metals' outer s and p shells, and the d shells of Ga to Br and In to I, are correlated in these valence bases with no counterpoise correction, which overbinds their saddles and complexes (by up to 26 kJ/mol, or 39%, in a few tests in MP2).", "thermal_terms": "Ideal gases at 1 bar, of rigid rotors with unscaled harmonic vibrations, each in one conformer. The entropy of modes under about 100 cm⁻¹ is damped by Grimme's formula. All the methods share these terms.", "rates": "Transition-state theory from the free reactants over each saddle, with Eckart's tunnelling. That is in series with their meeting, as hard spheres 5 Å across, and with the products' parting, by detailed balance with such a meeting (or for a single product, with its falling apart at kT/h). They're forward rates, in the limit of high pressure, with any complex in a steady state. An error of 10 kJ/mol changes one eightfold at 300 °C. The shared entropies' error can be tenfold too, and isn't in the spread."}, "known_errors": ["Against measurements on small molecules, ωB97M-V missed three of our five marks. Its reaction enthalpies are off by 7 kJ/mol on average (8%) in 27 cases with no transition metal, which passed, and by 20 (24%) in 14 with one, which missed. Its 16 rates of abstraction are off threefold on average, which passed. Its 12 other rates are off twentyfold, and their changes between like cases by 106%, which missed. The worst are its only two of transition metals: Ti(NMe2)4 with NH3 is ten million times too slow, for no known reason, and Fe(CO)4 with H2, which changes spin, 20,000 times too fast. Its 20 activation energies are off by 7 kJ/mol (42%), which missed. In that order CCSD(T), which lacks that Ti case, is off by 6%, 16%, elevenfold, eightfold and 21%. Four more cases have no calculated rate. Nearly all the rates are of silanes and germanes, and none is of Mo, W, Ru, Rh or Ir, nor of an exchange between centres, a silylation, an addition to an oxo or a transfer of O.", "In 47 random cases with a rate, most of them small, a separate search from other random starts gave one over ten times higher in 1 (2%), by 300,000 times, and over ten times lower in 2.", "DFT refines only the potential's lowest saddle for a stage, unless that fails. ", "No site's model was checked against a measurement on a surface. So a small difference between two sites may be chance."], "molecules": {"Al(CH3CH(CH3)O)(CH3)2": {"spin": "singlet", "reacting_bonds": ["Al–C 1.95 Å, order 1.08"], "charges_e": ["Al +0.61"], "dipole_D": 0.99, "symmetry_number": 1}, "SiF(OSiH3)3": {"spin": "singlet", "reacting_bonds": ["Si–F 1.58 Å, order 1.22"], "charges_e": ["Si +0.63"], "dipole_D": 2.32, "symmetry_number": 3}, "Al(CH3CH(CH3)O)(CH3)F": {"spin": "singlet", "reacting_bonds": ["Al–F 1.66 Å, order 1.05"], "charges_e": ["Al +0.67"], "dipole_D": 0.85, "symmetry_number": 1}, "Si(CH3)(OSiH3)3": {"spin": "singlet", "reacting_bonds": ["Si–C 1.84 Å, order 1.22"], "charges_e": ["Si +0.57"], "dipole_D": 0.15, "symmetry_number": 3}}, "reaction_enthalpy_at_298_K_kJ_mol": {"ωB97M-V": -48.2, "PW6B95-D3(BJ)": -49.9, "PBE0-D3(BJ)": -48.8, "r²SCAN-D4": -47.5, "CCSD(T)": -45.4, "range": "4.5 kJ/mol, 9% of their mean size", "signs": "agree"}, "of_which_zero_point_kJ_mol": 4.2, "reaction_entropy_at_298_K_J_mol_K": -26.8, "ωB97M-V_reaction_free_energy_at_1_bar_kJ_mol": {"100 °C": -38.6, "200 °C": -36.5, "300 °C": -34.6, "400 °C": -32.7}, "paths": [{"whole_spin": "singlet", "tries": 224, "path": "The lowest found. A lower one may exist.", "stages": [{"saddle_between": "the reactants' complex and the products' complex, by descents on the potential, whose saddle is like this one", "imaginary_mode_cm-1": "52i", "enthalpy_over_the_free_reactants_at_298_K_kJ_mol": {"ωB97M-V": 40.0, "PW6B95-D3(BJ)": 36.1, "PBE0-D3(BJ)": 39.6, "r²SCAN-D4": 37.3, "range": "3.9 kJ/mol, 10% of their mean size", "signs": "agree"}, "of_which_zero_point_kJ_mol": 9.2, "entropy_at_298_K_J_mol_K": -252.6, "parting": ["Al–C 2.05 Å, order 0.65", "Si–F 1.75 Å, order 0.64"], "forming": ["Al–F 1.85 Å, order 0.50", "Si–C 2.21 Å, order 0.58"], "other_bonds_between_the_two": ["Al–Si 2.78 Å, order 0.14"], "charge_on_the_first_reactants_atoms_e": 0.1, "structure_Å": "Al 0.00 0.00 0.00; C 1.00 0.52 -1.57; H 0.98 -0.27 -2.33; H 0.58 1.43 -2.03; H 2.06 0.73 -1.33; C 0.20 1.39 1.50; H -0.80 1.65 1.09; H 0.10 1.76 2.52; H 0.96 2.03 1.02; C -3.94 -0.74 0.14; H -4.04 0.31 -0.15; H -4.04 -1.36 -0.76; H -4.75 -0.99 0.84; C -2.57 -0.98 0.79; H -2.49 -0.34 1.68; C -2.40 -2.44 1.22; H -1.40 -2.60 1.65; H -3.15 -2.72 1.97; H -2.50 -3.11 0.35; O -1.56 -0.63 -0.14; F 1.01 -1.18 1.02; Si 1.00 -0.37 2.57; O 2.25 0.64 2.89; Si 3.64 0.29 3.72; H 3.35 -0.11 5.11; H 4.44 1.54 3.72; H 4.42 -0.77 3.03; O -0.42 -0.40 3.36; Si -0.89 -1.40 4.60; H -0.81 -2.83 4.21; H -0.04 -1.17 5.79; H -2.30 -1.06 4.90; O 1.67 -1.74 3.27; Si 2.02 -3.30 2.93; H 0.88 -3.96 2.23; H 3.22 -3.39 2.06; H 2.28 -4.01 4.21"}], "lowest_complexes_found": [{"what": "the products' complex", "enthalpy_over_the_free_reactants_at_298_K_kJ_mol": {"ωB97M-V": -157.0, "PW6B95-D3(BJ)": -161.6, "PBE0-D3(BJ)": -157.8, "r²SCAN-D4": -156.7, "range": "4.9 kJ/mol, 3% of their mean size", "signs": "agree"}, "entropy_at_298_K_J_mol_K": -238.9, "parting": ["Al–C 4.16 Å, order 0.00", "Si–F 3.42 Å, order 0.00"], "forming": ["Al–F 1.68 Å, order 1.02", "Si–C 1.84 Å, order 1.22"], "other_bonds_between_the_two": ["Al–O 1.86 Å, order 0.62", "O–Si 1.97 Å, order 0.52"], "charge_on_the_first_reactants_atoms_e": 0.28}, {"what": "the reactants' complex", "enthalpy_over_the_free_reactants_at_298_K_kJ_mol": {"ωB97M-V": -96.5, "PW6B95-D3(BJ)": -99.8, "PBE0-D3(BJ)": -98.0, "r²SCAN-D4": -96.1, "range": "3.7 kJ/mol, 4% of their mean size", "signs": "agree"}, "entropy_at_298_K_J_mol_K": -231.0, "parting": ["Al–C 1.95 Å, order 1.15", "Si–F 1.58 Å, order 1.23"], "forming": ["Al–F 4.20 Å, order 0.00", "Si–C 3.95 Å, order 0.00"], "other_bonds_between_the_two": ["Al–O 1.89 Å, order 0.55", "O–Si 1.91 Å, order 0.58"], "charge_on_the_first_reactants_atoms_e": 0.06}]}], "rates": {"°C": [100, 200, 300, 400], "log10_rate_constant_cm3_per_molecule_and_s": {"ωB97M-V": [-25.1, -23.6, -22.6, -21.9], "PW6B95-D3(BJ)": [-24.6, -23.2, -22.2, -21.5], "PBE0-D3(BJ)": [-25.1, -23.6, -22.6, -21.8], "r²SCAN-D4": [-24.7, -23.3, -22.4, -21.6], "range": [0.5, 0.4, 0.4, 0.4]}, "ωB97M-V_log10_chance_per_collision": [-15.5, -14.1, -13.1, -12.4], "ωB97M-V_limited_at_300_°C_by": "a saddle", "ωB97M-V_tunnelling_factor_at_the_highest_saddle": [1.0, 1.0, 1.0, 1.0]}, "doubts": ["Some of these results are doubtful; see the notes after them."], "notes_on_the_results": {"doubts": ["DFT didn't confirm the potential's lowest saddle for a stage of the singlet path, so the one given is from its next, which was up to 39 kJ/mol higher."]}, "run_times": ["search over shapes, conformers and spins, with the learned potential OrbMol-v2, 4 runs (17 to 20 atoms): 45 to 109 s each on 4 vCPUs (AMD EPYC, Intel Xeon).", "ωB97X-D3(BJ) relaxations and vibrations, and single points in four functionals, in PySCF, 2 runs (17 to 20 atoms): 726 to 859 s each on 8 vCPUs (AMD EPYC).", "ωB97X-D3(BJ) relaxations and vibrations, and single points in four functionals, in PySCF, 2 runs (17 to 20 atoms): 697 to 857 s each on 16 vCPUs (AMD EPYC).", "search for a reaction's path, with the learned potential OrbMol-v2, 2 runs (37 atoms): 1,408 to 2,090 s each on 16 vCPUs (AMD EPYC, Intel Xeon).", "ωB97X-D3(BJ) saddle search and vibrations, and single points in four functionals, in PySCF (37 atoms): 18,657 s on 32 vCPUs (AMD EPYC).", "ωB97X-D3(BJ) relaxation of a complex, its vibrations, and single points in four functionals, in PySCF, 2 runs (37 atoms): 6,160 to 7,469 s each on 32 vCPUs (AMD EPYC, Intel Xeon).", "CCSD(T) in a triple-zeta basis, and MP2 in that and a quadruple-zeta one, in PySCF, 2 runs (17 to 20 atoms): 2,099 to 2,617 s each on 16 vCPUs (AMD EPYC, Intel Xeon).", "CCSD(T) in a triple-zeta basis, and MP2 in that and a quadruple-zeta one, in PySCF, 2 runs (17 to 20 atoms): 2,596 to 6,911 s each on 32 vCPUs (AMD EPYC)."]}